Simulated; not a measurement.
{"material": "PdAl", "structure_type": "B20", "space_group": "P2_13 (198)", "method": "Plane-wave PAW DFT, on a perfect, fully ordered crystal. r²SCAN, PBEsol and RPBE each relaxed it at 0 K within its space group, and searched its primitive cell for a lower electronic or magnetic state. Each keeps its own lattice. The main method is r²SCAN, whose lattice and moments any further method takes, with no such search. Spin–orbit coupling is left out unless it's named. The values are thermal means at 295 K over the interpolated bands' Fermi surface, of both spins. ρλ is the resistivity times the mean free path if every state has the same path, and at equal specularity and reflection a lower one usually means that walls and grain boundaries cost less. Its mean is that of the mean conductivity. The ballistic conductance is per area of the named plane. Sheets are counted in the double-zone scheme where the space group sticks bands together. These values have no lab check of their own.", "conventional_cell_by_method": {"r²SCAN": {"a_A": 4.8655}, "PBEsol": {"a_A": 4.8504}, "RPBE": {"a_A": 4.9404}}, "primitive_cell_in_r²SCAN": {"vectors_A": [[4.8655, 0.0, 0.0], [0.0, 4.8655, 0.0], [0.0, 0.0, 4.8655]], "fractional_sites": [["Al", 0.8446, 0.8446, 0.8446], ["Al", 0.6554, 0.1554, 0.3446], ["Al", 0.3446, 0.6554, 0.1554], ["Al", 0.1554, 0.3446, 0.6554], ["Pd", 0.1478, 0.1478, 0.1478], ["Pd", 0.3522, 0.8522, 0.6478], ["Pd", 0.6478, 0.3522, 0.8522], ["Pd", 0.8522, 0.6478, 0.3522]]}, "by_method": {"r²SCAN": {"rho_lambda_1e-16_ohm_m2": 18.4, "ballistic_conductance_1e15_S_m2": {"(001)": 0.41, "(110)": 0.399, "(111)": 0.413, "mean over all planes": 0.408}, "area_of_both_spins_per_A2": 16.6, "mean_speed_1e5_m_s": 6.7, "states_per_eV_and_atom": 0.246}, "PBEsol": {"rho_lambda_1e-16_ohm_m2": 18.8, "ballistic_conductance_1e15_S_m2": {"(001)": 0.4, "(110)": 0.389, "(111)": 0.402, "mean over all planes": 0.398}, "area_of_both_spins_per_A2": 16.2, "mean_speed_1e5_m_s": 6.28, "states_per_eV_and_atom": 0.253}, "RPBE": {"rho_lambda_1e-16_ohm_m2": 17.8, "ballistic_conductance_1e15_S_m2": {"(001)": 0.425, "(110)": 0.41, "(111)": 0.425, "mean over all planes": 0.421}, "area_of_both_spins_per_A2": 17.2, "mean_speed_1e5_m_s": 6.42, "states_per_eV_and_atom": 0.276}, "r²SCAN with spin–orbit coupling": {"rho_lambda_1e-16_ohm_m2": 18.7, "ballistic_conductance_1e15_S_m2": {"(001)": 0.402, "(110)": 0.394, "(111)": 0.406, "mean over all planes": 0.402}, "area_of_both_spins_per_A2": 16.4, "mean_speed_1e5_m_s": 6.61, "states_per_eV_and_atom": 0.245}, "LAK": {"rho_lambda_1e-16_ohm_m2": 18.1, "ballistic_conductance_1e15_S_m2": {"(001)": 0.417, "(110)": 0.405, "(111)": 0.42, "mean over all planes": 0.415}, "area_of_both_spins_per_A2": 16.9, "mean_speed_1e5_m_s": 6.82, "states_per_eV_and_atom": 0.246}, "TASK": {"rho_lambda_1e-16_ohm_m2": 18.5, "ballistic_conductance_1e15_S_m2": {"(001)": 0.407, "(110)": 0.397, "(111)": 0.411, "mean over all planes": 0.406}, "area_of_both_spins_per_A2": 16.6, "mean_speed_1e5_m_s": 7.15, "states_per_eV_and_atom": 0.233}, "HSE06": {"rho_lambda_1e-16_ohm_m2": 18.2, "ballistic_conductance_1e15_S_m2": {"(001)": 0.414, "(110)": 0.402, "(111)": 0.417, "mean over all planes": 0.412}, "area_of_both_spins_per_A2": 16.8, "mean_speed_1e5_m_s": 7.68, "states_per_eV_and_atom": 0.219}}, "mean_rho_lambda": {"range_across_methods_as_percent_of_their_mean": 5.6, "over_copper's_in_the_same_functional": {"r²SCAN": 2.79, "PBEsol": 2.89, "RPBE": 2.57, "r²SCAN with spin–orbit coupling": 2.83, "LAK": 2.74, "TASK": 2.81, "HSE06": 2.77}}, "sheets_in_r²SCAN_at_0_K_with_at_least_1_percent_of_the_area": [{"copies": 1, "form": "closed, around holes", "percent_of_the_area": 31.0, "mean_speed_1e5_m_s": 5.29}, {"copies": 2, "form": "closed, around electrons", "percent_of_the_area": 33.0, "mean_speed_1e5_m_s": 8.34}, {"copies": 6, "form": "closed, around holes", "percent_of_the_area": 32.0, "mean_speed_1e5_m_s": 6.61}, {"copies": 1, "form": "closed, around electrons", "percent_of_the_area": 1.7, "mean_speed_1e5_m_s": 7.52}, {"copies": 8, "form": "closed, around holes", "percent_of_the_area": 2.5, "mean_speed_1e5_m_s": 3.23}], "percent_of_the_projected_states_within_0.1_eV_of_the_Fermi_level_in_r²SCAN": {"Al s": 10, "Al p": 50, "Al d": 1, "Pd s": 4, "Pd p": 5, "Pd d": 31}, "run_times": ["r²SCAN relaxation of the crystal, with a search for lower electronic states, in the DFT code (8 atoms): 63 s on 16 vCPUs (AMD EPYC).", "PBEsol relaxation of the crystal, with a search for lower electronic states, in the DFT code (8 atoms): 36 s on 32 vCPUs (AMD EPYC).", "RPBE relaxation of the crystal, with a search for lower electronic states, in the DFT code (8 atoms): 41 s on 32 vCPUs (AMD EPYC).", "r²SCAN Fermi surface, in the DFT code (8 atoms): 21 s on 16 vCPUs (AMD EPYC).", "PBEsol Fermi surface, in the DFT code (8 atoms): 13 s on 16 vCPUs (AMD EPYC).", "RPBE Fermi surface, in the DFT code (8 atoms): 14 s on 16 vCPUs (AMD EPYC).", "r²SCAN with spin–orbit coupling Fermi surface, in the DFT code (8 atoms): 36 s on 16 vCPUs (AMD EPYC).", "LAK Fermi surface, in the DFT code (8 atoms): 17 s on 16 vCPUs (AMD EPYC).", "TASK Fermi surface, in the DFT code (8 atoms): 16 s on 16 vCPUs (AMD EPYC).", "HSE06 Fermi surface, in the DFT code (8 atoms): 36 s on 16 vCPUs (AMD EPYC)."]}